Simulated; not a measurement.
{"formula": "Cs3EuP2S8", "space_group": "P2_1", "property": "Bader charges", "method": {"name": "r²SCAN+rVV10, with Bader's analysis of the density", "program": "our DFT code", "known_error": "In our tests on over 100 crystals, our DFT code's and VASP's mean charges of an element differed by 0.01 e in the median, and by about 0.3 e at most, in perchlorates, where our DFT code's match a calculation with all the electrons."}, "notes": ["Sites are numbered by element in the order of the structure's list, and are given only where an element's atoms differ by 0.05 e or more.", "A Bader charge is not an oxidation state: in a salt it's usually smaller, and in an alloy it also counts how the atoms share the space.", "Our own script averages the atoms' charges, and gives any maximum of the density on a bond between two like atoms of a non-metal or metalloid to those atoms.", "Electrons between the atoms, as in an electride, count as an atom's unless the density has a maximum there.", "The remaining notes are on the crystal's structure and ground state.", "r²SCAN can make the volume of a compound of divalent Eu 5% too small."], "caution": "The crystal's structure or ground state is in some doubt; see the notes after the results.", "values": {"mean_charges_e": {"Cs": 0.83, "Eu": 1.77, "P": 1.66, "S": -0.95}, "charges_of_unlike_sites_e": {"S1": -1.01, "S2": -0.91, "S3": -0.92, "S4": -0.93, "S5": -0.96, "S6": -0.95, "S7": -0.93, "S8": -0.96}, "mean_basin_volumes_Å3": {"Cs": 37.0, "Eu": 18.3, "P": 9.8, "S": 31.4}}, "structure": {"cell": {"a": 10.003, "b": 6.873, "c": 11.638, "beta": 90.5}, "sites": [["Cs", "2a", 0.0988, 0.002, 0.3419], ["Cs", "2a", 0.1351, 0.5083, 0.0815], ["Cs", "2a", 0.3473, 0.5, 0.5557], ["Eu", "2a", 0.399, 0.985, 0.8498], ["P", "2a", 0.1373, 0.0051, 0.6916], ["P", "2a", 0.4053, 0.0254, 0.1588], ["S", "2a", 0.0419, 0.5072, 0.3878], ["S", "2a", 0.1574, 0.7643, 0.7953], ["S", "2a", 0.1669, 0.2442, 0.7944], ["S", "2a", 0.2385, 0.0106, 0.057], ["S", "2a", 0.3025, -0.0021, 0.589], ["S", "2a", 0.3975, 0.2583, 0.268], ["S", "2a", 0.4211, 0.7733, 0.2512], ["S", "2a", 0.4364, 0.5756, 0.9476]], "relaxed_in": "r²SCAN+rVV10", "starting_structure": "a guess, made by putting other elements into another crystal's structure, and relaxing or resizing it with learned potentials"}, "ground_state": {"method": "r²SCAN+rVV10", "program": "our DFT code", "energy_above_hull_meV_per_atom": 0, "magnetic_order": "ferromagnetic", "kind_of_order_is_decided_in_this_method": false}, "notes_on_the_results": {"notes": ["The remaining notes are on the crystal's structure and ground state.", "The magnetic order is undecided, since the lowest states are too close to rank with confidence.", "The ground state's Fermi level lies about 0.2 eV below a gap of about 2.5 eV, with 2 holes between them for every 28 atoms. r²SCAN puts europium's filled 4f states too high, which often closes a gap, and then makes its magnetic order unreliable. In that functional the crystal's electrons nearly fill whole bands, so the real one may well be a semiconductor.", "r²SCAN+rVV10 can choose the wrong magnetic order in a metal."]}, "run_times": {"this_property": ["Our DFT code, r²SCAN+rVV10 single point with Bader charges (28 atoms, 128 k-points, spin-polarised): 12 min on 16 vCPUs (Intel Xeon)."]}}